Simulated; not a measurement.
{"series": "Thermal ALD from Rh(CH2CHCH2)3 and N2H4", "what_changes": "the film or its face", "about": "These values are gathered from the members' own records, and the series may have further members that aren't given here. A pair of members is compared in the methods that have both. The methods disagree on it if two put it in opposite orders, each by more than any stated margin, and it's otherwise too close to tell if one is within that margin. Signs are counted likewise. A percentage is null where the mean size is within the margin. Agreement between methods doesn't show that they're right.", "quantities": [{"quantity": "the lowest temperature at which the film grows, limited or not, in K", "methods_and_checks": ["Our own mean-field simulations of thermal ALD on one face of the film, every 25 °C from 50 to 650 °C, with rate constants from plane-wave DFT: rev-vdW-DF2's structures and vibrations, and each functional's single points. Doses are 10 Pa of the precursor for 2 s and 100 Pa of each co-reactant for 10 s. optB88-vdW is close kin to rev-vdW-DF2, and RPBE has no dispersion, which can give a molecule a false barrier to landing. The model has only the film's own surface and buries free carbon only where a quantity says so, so it can miss the decomposition that ends a real window. It assumes that by-products never return, so that an uphill cycle can run, that a dose of Si or B limits itself, and that just one layer of a compound film can react in a cycle, and mixes freely. It also assumes that H and a co-reactant's own species don't crowd the precursor's, though in DFT's layers they do. Many windows rest on that, so a note gives rev-vdW-DF2's value with shared crowding where it differs. Each cycle has its own list of steps, whose choice can change a carbon-bearing precursor's growth hundreds of times, and decide whether there is any. A full layer can jam, since a step's products need their whole size in it, which can give a false lack of growth. Growth can be very sensitive to those sizes: making one residue 7% smaller cut one cycle's a hundredfold, and giving fragments that differ only in H their own sizes, in place of one, moved some onsets by over 200 K, in several functionals alike. Growth counts as the film's where it's near its composition, the precursor doesn't go on depositing with its residues, and no one foreign solid stays favoured, with over one atom a nm² of its foreign elements on the face, through all the doses (in unlimited growth, the precursor's) of the last cycle, or of most of the last ones where they swing. One usually is after some dose, so a real film may be impure. Growth doesn't count as self-limited where a longer dose of the precursor, or of a co-reactant with Al or Zn, was found to raise the deposit steeply, to several layers. All four functionals put every checked deposition from a halide, a carbonyl or RuO4 too far uphill, by about half of its enthalpy's mean size, so a lack of growth, or etching, may be false even where they agree. This model missed our pass mark against published processes (70% of each outcome right, and temperatures within 50 K, better than guessing their median and 75% in order). So did an earlier version, whose cases guided its changes. It ran at its own doses, on flat faces, and is fitted to no case, but wasn't built blind to any. Growth counted, self-limited or not, at any temperature that the paper tried, unless one foreign solid stayed favoured. The figures are rev-vdW-DF2's. Its new cases are too few for a pass. Of 6 processes that grew the metal, it grew it in 3, but all of those are just old cases with one more dose. In 6 that grew an oxide or a nitride, it grew no metal, but nothing else either. For 7 precursors, its temperatures of decomposition were a mean 219 K from the published ones (42% of the absolute temperature; +162 K with its sign), or 120 K (23%; +40 K) if their carbon can become graphite, against 85 K for guessing their median. Many of the published ones are only upper bounds, and one is disputed. On the old cases, which are no test of the changes, it grew the metal in 19 of the 24 that did (RPBE in 4, and rev-vdW-DF2 in 2 if every adsorbate crowds every other), and wrongly in 3 of the 11 that didn't. It was off by 78 K (16%; +58 K) in 18 lowest reported temperatures of growth, against 47 K for guessing, and by 267 K (50%; +255 K) in 8 of decomposition, or 126 K (24%; +37 K) with graphite, against 86 K. Temperatures outside 50 to 650 °C count as those ends, and without graphite 9 of the 15 precursors didn't decompose below 650 °C. Most of the processes that grew the metal burn the ligands of Ru, Rh or Ir, and none confirms the model's growth from a chloride, or of a silicide or an aluminide. The model also missed our pass mark on published processes for Co, Cu, Ni, Pt, W and four nitrides, with no silicide or aluminide among them. They were listed beforehand, but the model was then changed after runs on closely related cycles, and a few weren't calculated. In rev-vdW-DF2 it grew the metal in 13 of 15 that did (7 if every adsorbate crowds every other, and 4 in RPBE), though two of those were only a Cu precursor's own decomposition. The count stayed at 13 until more of nitrogen's steps were added, which made it 14, but that came after these results had been seen, so the gain is no test. It grew the metal in just 2 of 12 more that had been set aside as poorer tests. It grew a conducting nitride in 2 of 10 that did, and only from 450 °C. Of 28 that gave an oxide, another nitride or nothing, it wrongly grew the conductor in 11 (4 with that crowding), and nothing in 14. With O₂ or O₃ as the only co-reactant, all 12 processes of Co, Cu, Ni and W really gave oxides, but it gave the metal in 7. It was off by a mean 122 K (23% of the absolute temperature; +89 K with its sign) in 11 lowest reported temperatures of growth, most of all on the nitrides, against 79 K for guessing their median. In 11 temperatures of decomposition, many only bounds and none on Cu or Ni, it was off by 264 K (51%; +264 K), or 135 K (26%; +84 K) with graphite, against 66 K. Those figures count as 650 °C the 2 that didn't grow below that, and the 7 that didn't decompose (1 with graphite)."], "members": [{"member": "Rh(100)", "note": "With shared crowding, 773 K. The cycles already deposit from 648 K in rev-vdW-DF2 (solid C), 623 K in r²SCAN+rVV10 (solid C) and 648 K in optB88-vdW (solid C), and only the favouring of that solid keeps this from counting. How much of it would form wasn't calculated. As the precursor lands, a ligand already lets go of much of its hold on the metal, so its binding includes that, and its first barriers aren't those of the whole molecule. Whether a search finds such a form is partly chance, and can make similar precursors' binding differ by over 2 eV. The precursor's carbon has no sink in the model's main runs, so any that stays shuts the face, and limits the growth by assumption. A lack of deposition by the precursor alone, or a window's upper end, is therefore no sign that it's stable. In the other limit, if its carbon can also become graphite with no barrier, which may be too easy, the precursor alone first goes on depositing at 200 °C in rev-vdW-DF2. Only bare C atoms and chains become graphite, so any other fragments can jam the face, and delay that by over 100 K. Near or below the simulated amounts of C*, DFT's layers rebuild the face or react, so their saturation is unsure, and a real face may go on reacting.", "rev-vdW-DF2": 698.0, "r²SCAN+rVV10": 723.0, "optB88-vdW": 698.0, "RPBE": 748.0}, {"member": "Rh(111)", "note": "With shared crowding, 548 K. The cycles already deposit from 548 K in r²SCAN+rVV10 (solid C), 498 K in optB88-vdW (solid C) and 548 K in RPBE (solid C), and only the favouring of that solid keeps this from counting. How much of it would form wasn't calculated. At 325 °C rev-vdW-DF2 favours solid C after Rh(CH2CHCH2)3, by 1.16 eV an atom. The model keeps such atoms on top, for another dose to remove, so a real film may be less pure, or that solid. As the precursor lands, a ligand already lets go of much of its hold on the metal, so its binding includes that, and its first barriers aren't those of the whole molecule. Whether a search finds such a form is partly chance, and can make similar precursors' binding differ by over 2 eV. The precursor's carbon has no sink in the model's main runs, so any that stays shuts the face, and limits the growth by assumption. A lack of deposition by the precursor alone, or a window's upper end, is therefore no sign that it's stable. In the other limit, if its carbon can also become graphite with no barrier, which may be too easy, the precursor alone first goes on depositing at 175 °C in rev-vdW-DF2. Only bare C atoms and chains become graphite, so any other fragments can jam the face, and delay that by over 100 K.", "rev-vdW-DF2": 523.0, "r²SCAN+rVV10": 573.0, "optB88-vdW": 523.0, "RPBE": 573.0}, {"member": "Rh(211)", "note": "With shared crowding, 648 K. The cycles already deposit from 423 K in rev-vdW-DF2 (solid C), 423 K in r²SCAN+rVV10 (solid C) and 423 K in optB88-vdW (solid C), and only the favouring of that solid keeps this from counting. How much of it would form wasn't calculated. At 375 °C rev-vdW-DF2 favours solid C after Rh(CH2CHCH2)3, by 1.08 eV an atom. The model keeps such atoms on top, for another dose to remove, so a real film may be less pure, or that solid. In the model all sites are alike, and each fragment and top has the best place that was found, so on this face every site can act as the step's edge, and the terraces have no paths of their own. As the precursor lands, a ligand already lets go of much of its hold on the metal, so its binding includes that, and its first barriers aren't those of the whole molecule. Whether a search finds such a form is partly chance, and can make similar precursors' binding differ by over 2 eV. The precursor's carbon has no sink in the model's main runs, so any that stays shuts the face, and limits the growth by assumption. A lack of deposition by the precursor alone, or a window's upper end, is therefore no sign that it's stable. In the other limit, if its carbon can also become graphite with no barrier, which may be too easy, the precursor alone first goes on depositing at 225 °C in rev-vdW-DF2. Only bare C atoms and chains become graphite, so any other fragments can jam the face, and delay that by over 100 K.", "rev-vdW-DF2": 598.0, "r²SCAN+rVV10": 573.0, "optB88-vdW": 523.0, "RPBE": 548.0}], "agreement": {"margin": 25.0, "all methods but RPBE": {"on_each_member's_sign": {"agree": 3, "disagree": 0}, "on_each_pair's_order": {"agree": 2, "disagree": 0, "too_close_to_tell": 1}}, "all methods": {"on_each_member's_sign": {"agree": 3, "disagree": 0}, "on_each_pair's_order": {"agree": 2, "disagree": 0, "too_close_to_tell": 1}}, "r²SCAN+rVV10 against rev-vdW-DF2": {"on_each_member's_sign": {"agree": 3, "disagree": 0}, "on_each_pair's_order": {"agree": 2, "disagree": 0, "too_close_to_tell": 1}, "mean_difference": 16.7, "mean_absolute_difference_as_percent_of_the_mean_size": 5.5, "mean_absolute_difference_in_changes_between_members_as_percent_of_their_mean_size": 42.9}, "optB88-vdW against rev-vdW-DF2": {"on_each_member's_sign": {"agree": 3, "disagree": 0}, "on_each_pair's_order": {"agree": 2, "disagree": 0, "too_close_to_tell": 1}, "mean_difference": -25.0, "mean_absolute_difference_as_percent_of_the_mean_size": 4.1, "mean_absolute_difference_in_changes_between_members_as_percent_of_their_mean_size": 42.9}, "RPBE against rev-vdW-DF2": {"on_each_member's_sign": {"agree": 3, "disagree": 0}, "on_each_pair's_order": {"agree": 2, "disagree": 0, "too_close_to_tell": 1}, "mean_difference": 16.7, "mean_absolute_difference_as_percent_of_the_mean_size": 8.2, "mean_absolute_difference_in_changes_between_members_as_percent_of_their_mean_size": 57.1}}}, {"quantity": "the lowest temperature at which one dose of the precursor by itself leaves a C atom a nm² in broken ligands, in K", "methods_and_checks": ["Our own mean-field simulations of thermal ALD on one face of the film, every 25 °C from 50 to 650 °C, with rate constants from plane-wave DFT: rev-vdW-DF2's structures and vibrations, and each functional's single points. Doses are 10 Pa of the precursor for 2 s and 100 Pa of each co-reactant for 10 s. optB88-vdW is close kin to rev-vdW-DF2, and RPBE has no dispersion, which can give a molecule a false barrier to landing. The model has only the film's own surface and buries free carbon only where a quantity says so, so it can miss the decomposition that ends a real window. It assumes that by-products never return, so that an uphill cycle can run, that a dose of Si or B limits itself, and that just one layer of a compound film can react in a cycle, and mixes freely. It also assumes that H and a co-reactant's own species don't crowd the precursor's, though in DFT's layers they do. Many windows rest on that, so a note gives rev-vdW-DF2's value with shared crowding where it differs. Each cycle has its own list of steps, whose choice can change a carbon-bearing precursor's growth hundreds of times, and decide whether there is any. A full layer can jam, since a step's products need their whole size in it, which can give a false lack of growth. Growth can be very sensitive to those sizes: making one residue 7% smaller cut one cycle's a hundredfold, and giving fragments that differ only in H their own sizes, in place of one, moved some onsets by over 200 K, in several functionals alike. Growth counts as the film's where it's near its composition, the precursor doesn't go on depositing with its residues, and no one foreign solid stays favoured, with over one atom a nm² of its foreign elements on the face, through all the doses (in unlimited growth, the precursor's) of the last cycle, or of most of the last ones where they swing. One usually is after some dose, so a real film may be impure. Growth doesn't count as self-limited where a longer dose of the precursor, or of a co-reactant with Al or Zn, was found to raise the deposit steeply, to several layers. All four functionals put every checked deposition from a halide, a carbonyl or RuO4 too far uphill, by about half of its enthalpy's mean size, so a lack of growth, or etching, may be false even where they agree. This model missed our pass mark against published processes (70% of each outcome right, and temperatures within 50 K, better than guessing their median and 75% in order). So did an earlier version, whose cases guided its changes. It ran at its own doses, on flat faces, and is fitted to no case, but wasn't built blind to any. Growth counted, self-limited or not, at any temperature that the paper tried, unless one foreign solid stayed favoured. The figures are rev-vdW-DF2's. Its new cases are too few for a pass. Of 6 processes that grew the metal, it grew it in 3, but all of those are just old cases with one more dose. In 6 that grew an oxide or a nitride, it grew no metal, but nothing else either. For 7 precursors, its temperatures of decomposition were a mean 219 K from the published ones (42% of the absolute temperature; +162 K with its sign), or 120 K (23%; +40 K) if their carbon can become graphite, against 85 K for guessing their median. Many of the published ones are only upper bounds, and one is disputed. On the old cases, which are no test of the changes, it grew the metal in 19 of the 24 that did (RPBE in 4, and rev-vdW-DF2 in 2 if every adsorbate crowds every other), and wrongly in 3 of the 11 that didn't. It was off by 78 K (16%; +58 K) in 18 lowest reported temperatures of growth, against 47 K for guessing, and by 267 K (50%; +255 K) in 8 of decomposition, or 126 K (24%; +37 K) with graphite, against 86 K. Temperatures outside 50 to 650 °C count as those ends, and without graphite 9 of the 15 precursors didn't decompose below 650 °C. Most of the processes that grew the metal burn the ligands of Ru, Rh or Ir, and none confirms the model's growth from a chloride, or of a silicide or an aluminide. The model also missed our pass mark on published processes for Co, Cu, Ni, Pt, W and four nitrides, with no silicide or aluminide among them. They were listed beforehand, but the model was then changed after runs on closely related cycles, and a few weren't calculated. In rev-vdW-DF2 it grew the metal in 13 of 15 that did (7 if every adsorbate crowds every other, and 4 in RPBE), though two of those were only a Cu precursor's own decomposition. The count stayed at 13 until more of nitrogen's steps were added, which made it 14, but that came after these results had been seen, so the gain is no test. It grew the metal in just 2 of 12 more that had been set aside as poorer tests. It grew a conducting nitride in 2 of 10 that did, and only from 450 °C. Of 28 that gave an oxide, another nitride or nothing, it wrongly grew the conductor in 11 (4 with that crowding), and nothing in 14. With O₂ or O₃ as the only co-reactant, all 12 processes of Co, Cu, Ni and W really gave oxides, but it gave the metal in 7. It was off by a mean 122 K (23% of the absolute temperature; +89 K with its sign) in 11 lowest reported temperatures of growth, most of all on the nitrides, against 79 K for guessing their median. In 11 temperatures of decomposition, many only bounds and none on Cu or Ni, it was off by 264 K (51%; +264 K), or 135 K (26%; +84 K) with graphite, against 66 K. Those figures count as 650 °C the 2 that didn't grow below that, and the 7 that didn't decompose (1 with graphite)."], "members": [{"member": "Rh(100)", "note": "Perhaps lower in rev-vdW-DF2, r²SCAN+rVV10, optB88-vdW and RPBE. As the precursor lands, a ligand already lets go of much of its hold on the metal, so its binding includes that, and its first barriers aren't those of the whole molecule. Whether a search finds such a form is partly chance, and can make similar precursors' binding differ by over 2 eV. The precursor's carbon has no sink in the model's main runs, so any that stays shuts the face, and limits the growth by assumption. A lack of deposition by the precursor alone, or a window's upper end, is therefore no sign that it's stable. In the other limit, if its carbon can also become graphite with no barrier, which may be too easy, the precursor alone first goes on depositing at 200 °C in rev-vdW-DF2. Only bare C atoms and chains become graphite, so any other fragments can jam the face, and delay that by over 100 K. Near or below the simulated amounts of C*, DFT's layers rebuild the face or react, so their saturation is unsure, and a real face may go on reacting.", "rev-vdW-DF2": 323.0, "r²SCAN+rVV10": 323.0, "optB88-vdW": 323.0, "RPBE": 323.0}, {"member": "Rh(111)", "note": "Perhaps lower in rev-vdW-DF2, r²SCAN+rVV10, optB88-vdW and RPBE. As the precursor lands, a ligand already lets go of much of its hold on the metal, so its binding includes that, and its first barriers aren't those of the whole molecule. Whether a search finds such a form is partly chance, and can make similar precursors' binding differ by over 2 eV. The precursor's carbon has no sink in the model's main runs, so any that stays shuts the face, and limits the growth by assumption. A lack of deposition by the precursor alone, or a window's upper end, is therefore no sign that it's stable. In the other limit, if its carbon can also become graphite with no barrier, which may be too easy, the precursor alone first goes on depositing at 175 °C in rev-vdW-DF2. Only bare C atoms and chains become graphite, so any other fragments can jam the face, and delay that by over 100 K.", "rev-vdW-DF2": 323.0, "r²SCAN+rVV10": 323.0, "optB88-vdW": 323.0, "RPBE": 323.0}, {"member": "Rh(211)", "note": "Perhaps lower in rev-vdW-DF2, r²SCAN+rVV10, optB88-vdW and RPBE. In the model all sites are alike, and each fragment and top has the best place that was found, so on this face every site can act as the step's edge, and the terraces have no paths of their own. As the precursor lands, a ligand already lets go of much of its hold on the metal, so its binding includes that, and its first barriers aren't those of the whole molecule. Whether a search finds such a form is partly chance, and can make similar precursors' binding differ by over 2 eV. The precursor's carbon has no sink in the model's main runs, so any that stays shuts the face, and limits the growth by assumption. A lack of deposition by the precursor alone, or a window's upper end, is therefore no sign that it's stable. In the other limit, if its carbon can also become graphite with no barrier, which may be too easy, the precursor alone first goes on depositing at 225 °C in rev-vdW-DF2. Only bare C atoms and chains become graphite, so any other fragments can jam the face, and delay that by over 100 K.", "rev-vdW-DF2": 323.0, "r²SCAN+rVV10": 323.0, "optB88-vdW": 323.0, "RPBE": 323.0}], "agreement": {"margin": 25.0, "all methods but RPBE": {"on_each_member's_sign": {"agree": 3, "disagree": 0}, "on_each_pair's_order": {"agree": 0, "disagree": 0, "too_close_to_tell": 3}}, "all methods": {"on_each_member's_sign": {"agree": 3, "disagree": 0}, "on_each_pair's_order": {"agree": 0, "disagree": 0, "too_close_to_tell": 3}}, "r²SCAN+rVV10 against rev-vdW-DF2": {"on_each_member's_sign": {"agree": 3, "disagree": 0}, "on_each_pair's_order": {"agree": 0, "disagree": 0, "too_close_to_tell": 3}, "mean_difference": 0.0, "mean_absolute_difference_as_percent_of_the_mean_size": 0.0, "mean_absolute_difference_in_changes_between_members_as_percent_of_their_mean_size": null}, "optB88-vdW against rev-vdW-DF2": {"on_each_member's_sign": {"agree": 3, "disagree": 0}, "on_each_pair's_order": {"agree": 0, "disagree": 0, "too_close_to_tell": 3}, "mean_difference": 0.0, "mean_absolute_difference_as_percent_of_the_mean_size": 0.0, "mean_absolute_difference_in_changes_between_members_as_percent_of_their_mean_size": null}, "RPBE against rev-vdW-DF2": {"on_each_member's_sign": {"agree": 3, "disagree": 0}, "on_each_pair's_order": {"agree": 0, "disagree": 0, "too_close_to_tell": 3}, "mean_difference": 0.0, "mean_absolute_difference_as_percent_of_the_mean_size": 0.0, "mean_absolute_difference_in_changes_between_members_as_percent_of_their_mean_size": null}}}, {"quantity": "the lowest temperature at which the precursor by itself goes on depositing if its carbon can also become graphite with no barrier, in K", "methods_and_checks": ["Our own mean-field simulations of thermal ALD on one face of the film, every 25 °C from 50 to 650 °C, with rate constants from plane-wave DFT: rev-vdW-DF2's structures and vibrations, and each functional's single points. Doses are 10 Pa of the precursor for 2 s and 100 Pa of each co-reactant for 10 s. optB88-vdW is close kin to rev-vdW-DF2, and RPBE has no dispersion, which can give a molecule a false barrier to landing. The model has only the film's own surface and buries free carbon only where a quantity says so, so it can miss the decomposition that ends a real window. It assumes that by-products never return, so that an uphill cycle can run, that a dose of Si or B limits itself, and that just one layer of a compound film can react in a cycle, and mixes freely. It also assumes that H and a co-reactant's own species don't crowd the precursor's, though in DFT's layers they do. Many windows rest on that, so a note gives rev-vdW-DF2's value with shared crowding where it differs. Each cycle has its own list of steps, whose choice can change a carbon-bearing precursor's growth hundreds of times, and decide whether there is any. A full layer can jam, since a step's products need their whole size in it, which can give a false lack of growth. Growth can be very sensitive to those sizes: making one residue 7% smaller cut one cycle's a hundredfold, and giving fragments that differ only in H their own sizes, in place of one, moved some onsets by over 200 K, in several functionals alike. Growth counts as the film's where it's near its composition, the precursor doesn't go on depositing with its residues, and no one foreign solid stays favoured, with over one atom a nm² of its foreign elements on the face, through all the doses (in unlimited growth, the precursor's) of the last cycle, or of most of the last ones where they swing. One usually is after some dose, so a real film may be impure. Growth doesn't count as self-limited where a longer dose of the precursor, or of a co-reactant with Al or Zn, was found to raise the deposit steeply, to several layers. All four functionals put every checked deposition from a halide, a carbonyl or RuO4 too far uphill, by about half of its enthalpy's mean size, so a lack of growth, or etching, may be false even where they agree. This model missed our pass mark against published processes (70% of each outcome right, and temperatures within 50 K, better than guessing their median and 75% in order). So did an earlier version, whose cases guided its changes. It ran at its own doses, on flat faces, and is fitted to no case, but wasn't built blind to any. Growth counted, self-limited or not, at any temperature that the paper tried, unless one foreign solid stayed favoured. The figures are rev-vdW-DF2's. Its new cases are too few for a pass. Of 6 processes that grew the metal, it grew it in 3, but all of those are just old cases with one more dose. In 6 that grew an oxide or a nitride, it grew no metal, but nothing else either. For 7 precursors, its temperatures of decomposition were a mean 219 K from the published ones (42% of the absolute temperature; +162 K with its sign), or 120 K (23%; +40 K) if their carbon can become graphite, against 85 K for guessing their median. Many of the published ones are only upper bounds, and one is disputed. On the old cases, which are no test of the changes, it grew the metal in 19 of the 24 that did (RPBE in 4, and rev-vdW-DF2 in 2 if every adsorbate crowds every other), and wrongly in 3 of the 11 that didn't. It was off by 78 K (16%; +58 K) in 18 lowest reported temperatures of growth, against 47 K for guessing, and by 267 K (50%; +255 K) in 8 of decomposition, or 126 K (24%; +37 K) with graphite, against 86 K. Temperatures outside 50 to 650 °C count as those ends, and without graphite 9 of the 15 precursors didn't decompose below 650 °C. Most of the processes that grew the metal burn the ligands of Ru, Rh or Ir, and none confirms the model's growth from a chloride, or of a silicide or an aluminide. The model also missed our pass mark on published processes for Co, Cu, Ni, Pt, W and four nitrides, with no silicide or aluminide among them. They were listed beforehand, but the model was then changed after runs on closely related cycles, and a few weren't calculated. In rev-vdW-DF2 it grew the metal in 13 of 15 that did (7 if every adsorbate crowds every other, and 4 in RPBE), though two of those were only a Cu precursor's own decomposition. The count stayed at 13 until more of nitrogen's steps were added, which made it 14, but that came after these results had been seen, so the gain is no test. It grew the metal in just 2 of 12 more that had been set aside as poorer tests. It grew a conducting nitride in 2 of 10 that did, and only from 450 °C. Of 28 that gave an oxide, another nitride or nothing, it wrongly grew the conductor in 11 (4 with that crowding), and nothing in 14. With O₂ or O₃ as the only co-reactant, all 12 processes of Co, Cu, Ni and W really gave oxides, but it gave the metal in 7. It was off by a mean 122 K (23% of the absolute temperature; +89 K with its sign) in 11 lowest reported temperatures of growth, most of all on the nitrides, against 79 K for guessing their median. In 11 temperatures of decomposition, many only bounds and none on Cu or Ni, it was off by 264 K (51%; +264 K), or 135 K (26%; +84 K) with graphite, against 66 K. Those figures count as 650 °C the 2 that didn't grow below that, and the 7 that didn't decompose (1 with graphite)."], "members": [{"member": "Rh(100)", "note": "With shared crowding, 498 K. As the precursor lands, a ligand already lets go of much of its hold on the metal, so its binding includes that, and its first barriers aren't those of the whole molecule. Whether a search finds such a form is partly chance, and can make similar precursors' binding differ by over 2 eV. The precursor's carbon has no sink in the model's main runs, so any that stays shuts the face, and limits the growth by assumption. A lack of deposition by the precursor alone, or a window's upper end, is therefore no sign that it's stable. In the other limit, if its carbon can also become graphite with no barrier, which may be too easy, the precursor alone first goes on depositing at 200 °C in rev-vdW-DF2. Only bare C atoms and chains become graphite, so any other fragments can jam the face, and delay that by over 100 K. Near or below the simulated amounts of C*, DFT's layers rebuild the face or react, so their saturation is unsure, and a real face may go on reacting.", "rev-vdW-DF2": 473.0, "r²SCAN+rVV10": 473.0, "optB88-vdW": 473.0, "RPBE": 473.0}, {"member": "Rh(111)", "note": "As the precursor lands, a ligand already lets go of much of its hold on the metal, so its binding includes that, and its first barriers aren't those of the whole molecule. Whether a search finds such a form is partly chance, and can make similar precursors' binding differ by over 2 eV. The precursor's carbon has no sink in the model's main runs, so any that stays shuts the face, and limits the growth by assumption. A lack of deposition by the precursor alone, or a window's upper end, is therefore no sign that it's stable. In the other limit, if its carbon can also become graphite with no barrier, which may be too easy, the precursor alone first goes on depositing at 175 °C in rev-vdW-DF2. Only bare C atoms and chains become graphite, so any other fragments can jam the face, and delay that by over 100 K.", "rev-vdW-DF2": 448.0, "r²SCAN+rVV10": 473.0, "optB88-vdW": 448.0, "RPBE": 423.0}, {"member": "Rh(211)", "note": "In the model all sites are alike, and each fragment and top has the best place that was found, so on this face every site can act as the step's edge, and the terraces have no paths of their own. As the precursor lands, a ligand already lets go of much of its hold on the metal, so its binding includes that, and its first barriers aren't those of the whole molecule. Whether a search finds such a form is partly chance, and can make similar precursors' binding differ by over 2 eV. The precursor's carbon has no sink in the model's main runs, so any that stays shuts the face, and limits the growth by assumption. A lack of deposition by the precursor alone, or a window's upper end, is therefore no sign that it's stable. In the other limit, if its carbon can also become graphite with no barrier, which may be too easy, the precursor alone first goes on depositing at 225 °C in rev-vdW-DF2. Only bare C atoms and chains become graphite, so any other fragments can jam the face, and delay that by over 100 K.", "rev-vdW-DF2": 498.0, "r²SCAN+rVV10": 498.0, "optB88-vdW": 523.0, "RPBE": 473.0}], "agreement": {"margin": 25.0, "all methods but RPBE": {"on_each_member's_sign": {"agree": 3, "disagree": 0}, "on_each_pair's_order": {"agree": 0, "disagree": 0, "too_close_to_tell": 3}}, "all methods": {"on_each_member's_sign": {"agree": 3, "disagree": 0}, "on_each_pair's_order": {"agree": 0, "disagree": 0, "too_close_to_tell": 3}}, "r²SCAN+rVV10 against rev-vdW-DF2": {"on_each_member's_sign": {"agree": 3, "disagree": 0}, "on_each_pair's_order": {"agree": 0, "disagree": 0, "too_close_to_tell": 3}, "mean_difference": 8.33, "mean_absolute_difference_as_percent_of_the_mean_size": 1.8, "mean_absolute_difference_in_changes_between_members_as_percent_of_their_mean_size": 50.0}, "optB88-vdW against rev-vdW-DF2": {"on_each_member's_sign": {"agree": 3, "disagree": 0}, "on_each_pair's_order": {"agree": 1, "disagree": 0, "too_close_to_tell": 2}, "mean_difference": 8.33, "mean_absolute_difference_as_percent_of_the_mean_size": 1.8, "mean_absolute_difference_in_changes_between_members_as_percent_of_their_mean_size": 50.0}, "RPBE against rev-vdW-DF2": {"on_each_member's_sign": {"agree": 3, "disagree": 0}, "on_each_pair's_order": {"agree": 1, "disagree": 0, "too_close_to_tell": 2}, "mean_difference": -16.7, "mean_absolute_difference_as_percent_of_the_mean_size": 3.5, "mean_absolute_difference_in_changes_between_members_as_percent_of_their_mean_size": 50.0}}}, {"quantity": "the width of the film's window of self-limited growth up to 400 °C, in K (25 for each temperature in it)", "methods_and_checks": ["Our own mean-field simulations of thermal ALD on one face of the film, every 25 °C from 50 to 650 °C, with rate constants from plane-wave DFT: rev-vdW-DF2's structures and vibrations, and each functional's single points. Doses are 10 Pa of the precursor for 2 s and 100 Pa of each co-reactant for 10 s. optB88-vdW is close kin to rev-vdW-DF2, and RPBE has no dispersion, which can give a molecule a false barrier to landing. The model has only the film's own surface and buries free carbon only where a quantity says so, so it can miss the decomposition that ends a real window. It assumes that by-products never return, so that an uphill cycle can run, that a dose of Si or B limits itself, and that just one layer of a compound film can react in a cycle, and mixes freely. It also assumes that H and a co-reactant's own species don't crowd the precursor's, though in DFT's layers they do. Many windows rest on that, so a note gives rev-vdW-DF2's value with shared crowding where it differs. Each cycle has its own list of steps, whose choice can change a carbon-bearing precursor's growth hundreds of times, and decide whether there is any. A full layer can jam, since a step's products need their whole size in it, which can give a false lack of growth. Growth can be very sensitive to those sizes: making one residue 7% smaller cut one cycle's a hundredfold, and giving fragments that differ only in H their own sizes, in place of one, moved some onsets by over 200 K, in several functionals alike. Growth counts as the film's where it's near its composition, the precursor doesn't go on depositing with its residues, and no one foreign solid stays favoured, with over one atom a nm² of its foreign elements on the face, through all the doses (in unlimited growth, the precursor's) of the last cycle, or of most of the last ones where they swing. One usually is after some dose, so a real film may be impure. Growth doesn't count as self-limited where a longer dose of the precursor, or of a co-reactant with Al or Zn, was found to raise the deposit steeply, to several layers. All four functionals put every checked deposition from a halide, a carbonyl or RuO4 too far uphill, by about half of its enthalpy's mean size, so a lack of growth, or etching, may be false even where they agree. This model missed our pass mark against published processes (70% of each outcome right, and temperatures within 50 K, better than guessing their median and 75% in order). So did an earlier version, whose cases guided its changes. It ran at its own doses, on flat faces, and is fitted to no case, but wasn't built blind to any. Growth counted, self-limited or not, at any temperature that the paper tried, unless one foreign solid stayed favoured. The figures are rev-vdW-DF2's. Its new cases are too few for a pass. Of 6 processes that grew the metal, it grew it in 3, but all of those are just old cases with one more dose. In 6 that grew an oxide or a nitride, it grew no metal, but nothing else either. For 7 precursors, its temperatures of decomposition were a mean 219 K from the published ones (42% of the absolute temperature; +162 K with its sign), or 120 K (23%; +40 K) if their carbon can become graphite, against 85 K for guessing their median. Many of the published ones are only upper bounds, and one is disputed. On the old cases, which are no test of the changes, it grew the metal in 19 of the 24 that did (RPBE in 4, and rev-vdW-DF2 in 2 if every adsorbate crowds every other), and wrongly in 3 of the 11 that didn't. It was off by 78 K (16%; +58 K) in 18 lowest reported temperatures of growth, against 47 K for guessing, and by 267 K (50%; +255 K) in 8 of decomposition, or 126 K (24%; +37 K) with graphite, against 86 K. Temperatures outside 50 to 650 °C count as those ends, and without graphite 9 of the 15 precursors didn't decompose below 650 °C. Most of the processes that grew the metal burn the ligands of Ru, Rh or Ir, and none confirms the model's growth from a chloride, or of a silicide or an aluminide. The model also missed our pass mark on published processes for Co, Cu, Ni, Pt, W and four nitrides, with no silicide or aluminide among them. They were listed beforehand, but the model was then changed after runs on closely related cycles, and a few weren't calculated. In rev-vdW-DF2 it grew the metal in 13 of 15 that did (7 if every adsorbate crowds every other, and 4 in RPBE), though two of those were only a Cu precursor's own decomposition. The count stayed at 13 until more of nitrogen's steps were added, which made it 14, but that came after these results had been seen, so the gain is no test. It grew the metal in just 2 of 12 more that had been set aside as poorer tests. It grew a conducting nitride in 2 of 10 that did, and only from 450 °C. Of 28 that gave an oxide, another nitride or nothing, it wrongly grew the conductor in 11 (4 with that crowding), and nothing in 14. With O₂ or O₃ as the only co-reactant, all 12 processes of Co, Cu, Ni and W really gave oxides, but it gave the metal in 7. It was off by a mean 122 K (23% of the absolute temperature; +89 K with its sign) in 11 lowest reported temperatures of growth, most of all on the nitrides, against 79 K for guessing their median. In 11 temperatures of decomposition, many only bounds and none on Cu or Ni, it was off by 264 K (51%; +264 K), or 135 K (26%; +84 K) with graphite, against 66 K. Those figures count as 650 °C the 2 that didn't grow below that, and the 7 that didn't decompose (1 with graphite)."], "members": [{"member": "Rh(100)", "note": "As the precursor lands, a ligand already lets go of much of its hold on the metal, so its binding includes that, and its first barriers aren't those of the whole molecule. Whether a search finds such a form is partly chance, and can make similar precursors' binding differ by over 2 eV. The precursor's carbon has no sink in the model's main runs, so any that stays shuts the face, and limits the growth by assumption. A lack of deposition by the precursor alone, or a window's upper end, is therefore no sign that it's stable. In the other limit, if its carbon can also become graphite with no barrier, which may be too easy, the precursor alone first goes on depositing at 200 °C in rev-vdW-DF2. Only bare C atoms and chains become graphite, so any other fragments can jam the face, and delay that by over 100 K. Near or below the simulated amounts of C*, DFT's layers rebuild the face or react, so their saturation is unsure, and a real face may go on reacting.", "rev-vdW-DF2": 0.0, "r²SCAN+rVV10": 0.0, "optB88-vdW": 0.0, "RPBE": 0.0}, {"member": "Rh(111)", "note": "With shared crowding, 150 K. The precursor's own deposition leaves 0 K of rev-vdW-DF2's window if its carbon can also become graphite with no barrier. At 325 °C rev-vdW-DF2 favours solid C after Rh(CH2CHCH2)3, by 1.16 eV an atom. The model keeps such atoms on top, for another dose to remove, so a real film may be less pure, or that solid. As the precursor lands, a ligand already lets go of much of its hold on the metal, so its binding includes that, and its first barriers aren't those of the whole molecule. Whether a search finds such a form is partly chance, and can make similar precursors' binding differ by over 2 eV. The precursor's carbon has no sink in the model's main runs, so any that stays shuts the face, and limits the growth by assumption. A lack of deposition by the precursor alone, or a window's upper end, is therefore no sign that it's stable. In the other limit, if its carbon can also become graphite with no barrier, which may be too easy, the precursor alone first goes on depositing at 175 °C in rev-vdW-DF2. Only bare C atoms and chains become graphite, so any other fragments can jam the face, and delay that by over 100 K.", "rev-vdW-DF2": 175.0, "r²SCAN+rVV10": 125.0, "optB88-vdW": 75.0, "RPBE": 125.0}, {"member": "Rh(211)", "note": "With shared crowding, 50 K. The precursor's own deposition leaves 0 K of rev-vdW-DF2's window if its carbon can also become graphite with no barrier. At 375 °C rev-vdW-DF2 favours solid C after Rh(CH2CHCH2)3, by 1.08 eV an atom. The model keeps such atoms on top, for another dose to remove, so a real film may be less pure, or that solid. In the model all sites are alike, and each fragment and top has the best place that was found, so on this face every site can act as the step's edge, and the terraces have no paths of their own. As the precursor lands, a ligand already lets go of much of its hold on the metal, so its binding includes that, and its first barriers aren't those of the whole molecule. Whether a search finds such a form is partly chance, and can make similar precursors' binding differ by over 2 eV. The precursor's carbon has no sink in the model's main runs, so any that stays shuts the face, and limits the growth by assumption. A lack of deposition by the precursor alone, or a window's upper end, is therefore no sign that it's stable. In the other limit, if its carbon can also become graphite with no barrier, which may be too easy, the precursor alone first goes on depositing at 225 °C in rev-vdW-DF2. Only bare C atoms and chains become graphite, so any other fragments can jam the face, and delay that by over 100 K.", "rev-vdW-DF2": 100.0, "r²SCAN+rVV10": 125.0, "optB88-vdW": 125.0, "RPBE": 150.0}], "agreement": {"margin": 25.0, "all methods but RPBE": {"on_each_member's_sign": {"agree": 2, "disagree": 0, "too_close_to_tell": 1}, "on_each_pair's_order": {"agree": 2, "disagree": 1}}, "all methods": {"on_each_member's_sign": {"agree": 2, "disagree": 0, "too_close_to_tell": 1}, "on_each_pair's_order": {"agree": 2, "disagree": 1}}, "r²SCAN+rVV10 against rev-vdW-DF2": {"on_each_member's_sign": {"agree": 2, "disagree": 0, "too_close_to_tell": 1}, "on_each_pair's_order": {"agree": 2, "disagree": 0, "too_close_to_tell": 1}, "mean_difference": -8.33, "mean_absolute_difference_as_percent_of_the_mean_size": 27.3, "mean_absolute_difference_in_changes_between_members_as_percent_of_their_mean_size": 42.9}, "optB88-vdW against rev-vdW-DF2": {"on_each_member's_sign": {"agree": 2, "disagree": 0, "too_close_to_tell": 1}, "on_each_pair's_order": {"agree": 2, "disagree": 1}, "mean_difference": -25.0, "mean_absolute_difference_as_percent_of_the_mean_size": 45.5, "mean_absolute_difference_in_changes_between_members_as_percent_of_their_mean_size": 71.4}, "RPBE against rev-vdW-DF2": {"on_each_member's_sign": {"agree": 2, "disagree": 0, "too_close_to_tell": 1}, "on_each_pair's_order": {"agree": 2, "disagree": 0, "too_close_to_tell": 1}, "mean_difference": 0.0, "mean_absolute_difference_as_percent_of_the_mean_size": 36.4, "mean_absolute_difference_in_changes_between_members_as_percent_of_their_mean_size": 57.1}}}]}